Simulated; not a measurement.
{"material": "amorphous Si₇₆Ta₁₇Y₇ oxide", "family": "silicate, aluminate and oxynitride glasses", "design": {"Al": 0, "Mg": 0, "Sr": 0, "La": 0, "Y": 7, "Sc": 0, "Ta": 17, "Ti": 0, "nitrogen": 0}, "nominal_atomic_percent": {"Si": 24.92, "Ta": 5.57, "Y": 2.29, "O": 67.21}, "method": "One small cell of this glass, which a learned potential quenched from the melt. r²SCAN in the DFT code relaxed the atoms without spin, in a cell whose volume the potential had set, and HSE06 was run on the result. A gap lies between a cell's highest filled and lowest empty levels at Γ, so tail and defect states count. The formation energy is from the elements' crystals and O₂ and N₂ molecules, with no correction. The quench is many orders of magnitude faster than any real melt's, and the glass has no hydrogen or pores, so a deposited film may be denser or lighter. This composition may crystallise or unmix when it is really melted.", "check_against_measurements": "None of these values has been checked against measurements.", "atoms_in_the_cell": {"O": 54, "Si": 20, "Ta": 5, "Y": 1}, "shows_crystalline_order": false, "formation_energy_ev_per_atom": -2.946, "r2scan_gap_ev": 4.541, "hse06_gap_ev": 5.733, "relaxation": {"converged": true, "steps": 12, "energy_change_ev": -0.192, "largest_force_left_ev_per_angstrom": 0.018}, "structure_from_the_learned_potential": {"cubic_cell_side_angstrom": 10.729, "positions_angstrom": {"O": [[9.276, 3.731, 6.468], [1.829, 9.205, 10.198], [4.391, 5.229, 6.447], [0.759, 4.55, 5.507], [8.494, 8.798, 6.814], [5.75, 3.926, 2.311], [0.694, 5.024, 8.046], [10.236, 8.489, 0.866], [9.499, 8.76, 3.398], [1.363, 6.585, 10.017], [8.809, 7.326, 8.78], [5.822, 7.266, 7.909], [5.68, 8.635, 0.624], [6.129, 0.585, 0.511], [10.314, 4.604, 0.284], [5.861, 9.725, 3.832], [4.57, 7.91, 5.479], [3.639, 1.555, 0.436], [3.464, 7.385, 0.498], [1.786, 0.26, 8.22], [9.191, 3.126, 2.319], [2.169, 6.653, 6.42], [7.354, 9.555, 9.669], [8.505, 6.529, 1.866], [5.524, 3.228, 10.562], [1.164, 1.871, 1.106], [6.273, 0.934, 5.529], [10.667, 0.206, 9.996], [6.879, 7.414, 4.239], [10.109, 0.219, 1.862], [0.106, 8.98, 8.17], [7.886, 9.619, 1.536], [10.161, 2.262, 4.51], [3.512, 5.497, 8.756], [3.281, 8.011, 8.549], [5.692, 2.954, 7.128], [7.753, 3.295, 4.393], [7.733, 4.306, 0.457], [7.939, 0.898, 3.51], [2.294, 2.879, 8.658], [4.764, 7.496, 2.788], [9.027, 5.612, 4.613], [4.876, 3.522, 4.682], [3.387, 1.396, 6.653], [9.397, 2.146, 0.059], [0.799, 2.131, 6.658], [3.258, 2.906, 2.627], [5.879, 9.998, 7.388], [5.35, 1.438, 3.132], [6.871, 4.976, 6.048], [5.645, 5.93, 0.697], [5.07, 1.165, 8.985], [2.473, 4.035, 0.421], [10.338, 6.884, 6.569]], "Si": [[10.548, 1.124, 0.583], [0.831, 5.78, 6.604], [5.429, 8.176, 4.118], [9.478, 9.453, 1.877], [2.61, 2.587, 1.159], [0.92, 10.011, 9.141], [9.172, 3.594, 0.766], [8.234, 4.433, 5.429], [6.154, 4.378, 0.81], [9.711, 7.975, 7.575], [6.749, 9.819, 0.43], [10.663, 3.154, 5.784], [6.394, 0.531, 3.974], [8.785, 2.3, 3.629], [5.118, 1.647, 10.515], [4.792, 2.953, 3.192], [2.05, 1.703, 7.572], [4.913, 7.319, 1.17], [2.522, 7.757, 9.974], [5.469, 4.137, 6.05]], "Ta": [[2.06, 4.685, 9.392], [5.189, 1.12, 7.1], [3.981, 6.929, 7.1], [7.006, 8.682, 8.031], [8.569, 7.097, 3.557]], "Y": [[9.813, 6.65, 10.673]]}}, "structure_relaxed_by_dft": {"cubic_cell_side_angstrom": 10.729, "positions_angstrom": {"O": [[9.323, 3.764, 6.469], [1.845, 9.201, 10.168], [4.445, 5.247, 6.446], [0.781, 4.561, 5.443], [8.513, 8.764, 6.757], [5.77, 3.997, 2.361], [0.755, 4.982, 7.989], [10.229, 8.496, 0.847], [9.528, 8.731, 3.375], [1.367, 6.575, 9.963], [8.82, 7.32, 8.739], [5.846, 7.299, 7.835], [5.707, 8.582, 0.66], [6.113, 0.527, 0.504], [10.291, 4.649, 0.45], [5.785, 9.735, 3.722], [4.532, 7.97, 5.447], [3.626, 1.517, 0.5], [3.452, 7.378, 0.486], [1.766, 0.246, 8.186], [9.042, 3.086, 2.356], [2.206, 6.626, 6.403], [7.383, 9.476, 9.694], [8.404, 6.617, 1.885], [5.53, 3.171, 10.646], [1.165, 1.924, 1.149], [6.058, 0.905, 5.469], [10.704, 0.232, 10.022], [6.85, 7.479, 4.265], [10.129, 0.232, 1.872], [0.086, 8.976, 8.184], [7.911, 9.633, 1.543], [10.156, 2.27, 4.501], [3.535, 5.493, 8.715], [3.306, 7.976, 8.537], [5.738, 2.961, 7.156], [7.722, 3.209, 4.514], [7.724, 4.324, 0.461], [7.905, 0.848, 3.587], [2.309, 2.864, 8.656], [4.734, 7.441, 2.787], [8.996, 5.573, 4.549], [4.888, 3.503, 4.722], [3.397, 1.387, 6.667], [9.439, 2.189, 0.077], [0.827, 2.15, 6.629], [3.271, 2.967, 2.644], [5.976, 10.053, 7.426], [5.38, 1.498, 3.052], [6.904, 4.997, 6.062], [5.604, 5.898, 0.66], [4.997, 1.183, 9.014], [2.554, 4.013, 0.373], [10.385, 6.882, 6.542]], "Si": [[10.575, 1.153, 0.605], [0.856, 5.759, 6.568], [5.386, 8.193, 4.076], [9.504, 9.461, 1.874], [2.628, 2.61, 1.18], [0.906, 10.009, 9.14], [9.149, 3.602, 0.827], [8.256, 4.421, 5.438], [6.146, 4.37, 0.834], [9.723, 7.966, 7.544], [6.761, 9.773, 0.437], [10.687, 3.17, 5.757], [6.325, 0.529, 3.934], [8.74, 2.254, 3.684], [5.091, 1.607, 10.563], [4.803, 3.002, 3.201], [2.047, 1.702, 7.577], [4.899, 7.285, 1.167], [2.52, 7.753, 9.958], [5.515, 4.143, 6.064]], "Ta": [[2.092, 4.691, 9.366], [5.184, 1.153, 7.134], [3.983, 6.949, 7.054], [7.045, 8.678, 8.018], [8.532, 7.128, 3.575]], "Y": [[9.791, 6.669, 10.666]]}}, "run_times": ["a learned potential's quench at 7 K/ps in LAMMPS, 4 melts to a run, 4 runs (402 to 403 atoms): 3,101 to 4,775 s each on 4 vCPUs (AMD EPYC).", "a learned potential's quench of 6 small cells in LAMMPS (79 atoms): 196 s on 4 vCPUs (AMD EPYC).", "r²SCAN relaxation, 6 runs (79 to 80 atoms): 32 to 94 s each on 16 vCPUs (AMD EPYC, Intel Xeon).", "r²SCAN single point, 6 runs (79 to 80 atoms): 6 to 13 s each on 16 vCPUs (AMD EPYC, Intel Xeon).", "HSE06 single point, 6 runs (79 to 80 atoms): 12 to 25 s each on 16 vCPUs (AMD EPYC, Intel Xeon)."]}